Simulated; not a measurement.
{"material": "Fm-3m CoSi₂(111) on P-3m1 SrMg₂Sb₂(0001)", "family": "metals on semiconductors and insulators", "design": {"substrate": "SrMg2Sb2", "film": "CoSi2", "fit": 1}, "method": "One abrupt interface between two stoichiometric slabs in vacuum, at 0 K, with the film strained to the substrate. Indices are on the axes of each space group's standard setting. Each crystal was relaxed beforehand in r²SCAN+rVV10 in VASP. The learned potential PET-MAD ranked its faces and endings, and with D3 chose the arrangement, and but for magnetic metals and some other magnets set the film's thinning and inner displacements and each slab's far face, which DFT holds as they are. r²SCAN+rVV10 in our DFT code (PAW, 480 eV, dipole correction) relaxed up to 6 Å on each side of the interface, and the same atoms of each slab alone, for up to three pairs of endings. The values are those of the pair with the highest work of separation less the cost of its two cuts, which is the potential's less what the bare slabs gain in DFT. Band edges are those of the unstrained bulk crystals in HSE06, plus any spin–orbit shift from r²SCAN in VASP, lined up by the atoms' potentials in each slab's middle, and followed to the interface along any field there.", "check_against_measurements": {"summary": "The barriers were compared with published measurements on 249 pairs, whatever face was measured and with a pair's two barriers related by its measured gap, and were 0.45 eV off for electrons and 0.53 for holes (root mean square), with the largest misses on wide gaps. Their differences between two substrates under one metal beat predicting none, though for electrons only narrowly without the gaps of over 5 eV, but those between two metals on one substrate didn't: they were 0.44 eV off against 0.38, though 70% of those measured at 0.2 eV or more had the right sign. The works were compared with those of 62 pairs, mostly from liquid drops on ceramics or glass and then raised by 28% (the median by which the solid metals' calculated surface energies exceed their liquids' measured surface tensions), and were 0.76 J/m² too high on average, most of all on nitrides, SiC and diamond, and their differences were worse than predicting none (1.04 against 0.54 J/m²). The dipole is unchecked. Where two metals' barriers were calculated to differ by 0.65 eV or more, the measured difference was typically a third of that, so a ranking of metals is the calculation's, and may not hold in real contacts. The 25 electron barriers that were calculated at 0.6 eV or less, with 1.5 eV or more for holes, were 0.5 eV too low on average. About a fifth of the library was added after this comparison: most of its magnets, ordered alloys and semimetals, every crystal of over 24 atoms, and those with Pr, Nd or a noble gas. Eleven electron barriers with those metals, seven of them Cr's, were then 0.77 eV off, or 0.43 without Cr on BN, which was 2.2 eV too low. Three more were stopped unfinished.", "properties": {"electron barrier": {"bar": "missed, with an error in a change of substrate of 0.63 eV, against a bar of 0.40 and 1.31 for predicting no change", "least_change_taken_as_resolved": "0.65 eV"}, "hole barrier": {"bar": "missed, with an error in a change of substrate of 0.80 eV, against a bar of 0.40 and 1.71 for predicting no change", "least_change_taken_as_resolved": "0.8 eV"}}, "failed": {"a barrier's change between two metals on one substrate": "an error of 0.44 eV, against a bar of 0.40 and 0.38 for predicting no change", "work of separation": "an error in a change of 1.04 J/m², against a bar of 0.45 and 0.54 for predicting no change"}}, "known_limit": "Against measurements of liquid metals on crystals with a gap, this method's works of separation did worse than predicting no change. They are those of ideal, clean faces, and can be many times the measured ones, above all on diamond, SiC and nitrides.", "warnings": ["Nothing tests how far the two crystals would react in time, or whether this interface could be grown. Other faces, endings or oxygen contents can give very different values."], "caution": "Some of these results are doubtful; see the notes after them.", "substrate": {"formula": "SrMg2Sb2", "space_group": "P-3m1", "lattice_lengths_A": [4.714, 4.714, 7.824], "face": "(0001)", "cells_in_the_ending": 1, "outer_planes_before_relaxing": "Mg, Sb at 0.9 Å, Sr at 2.9 Å", "on_the_relaxed_bare_face": "each element's outermost atom lies at a depth of 0.0 Å for Mg, 0.6 Å for Sb and 2.7 Å for Sr", "hse06_gap_eV": 1.29, "r2scan_rvv10_gap_without_spin_orbit_coupling_eV": 1.3, "spin_orbit_coupling_included": true, "bare_ionisation_energy_eV": 4.07, "bare_electron_affinity_eV": 2.78}, "film": {"formula": "CoSi2", "space_group": "Fm-3m", "lattice_lengths_A": [5.308, 5.308, 5.308], "face": "(111)", "cells_in_the_ending": 1, "outer_planes_before_relaxing": "Si, Co at 0.8 Å, Si at 1.5 Å", "on_the_relaxed_bare_face": "each element's outermost atom lies at a depth of 0.0 Å for Si and 0.8 Å for Co", "note": "The lattice lengths are the unstrained crystal's, and the bare levels the strained film's.", "bare_work_function_eV": 5.1}, "fit": "12 cells of CoSi₂(111) on 7 of SrMg₂Sb₂(0001), with [11-2] along [5-4-10], in 134.7 Å² and 249 atoms; the film is strained by −4.1% and −4.1% in the plane and +3.7% along its normal", "values": {"electron_barrier_eV": 0.89, "hole_barrier_eV": 0.41, "work_of_separation_J_per_m2": 1.16, "shortest_distance_across_A": 2.63, "interface_dipole_eV": 1.43}, "standard_errors": {}, "definitions": {"electron_barrier_eV": "The substrate's conduction edge less the Fermi level.", "hole_barrier_eV": "The Fermi level less the substrate's valence edge.", "work_of_separation_J_per_m2": "The energy to part the interface into two relaxed slabs, with the film still strained.", "shortest_distance_across_A": "The shortest distance between an atom of the substrate and one of the film.", "interface_dipole_eV": "How far joining raises the film's levels against the substrate's, from where a common vacuum level puts them."}, "search": ["the learned potential PET-MAD, with D3's dispersion, relaxed 32 placings, and has a work of separation of 1.12 J/m² for this one", "SrMg₂Sb₂ ends, before relaxing and in one cell of its face, in Mg, Sb at 0.9 Å, Sr at 2.9 Å", "CoSi₂ ends, before relaxing and in one cell of its face, in Si, Co at 0.8 Å, Si at 1.5 Å"], "other_endings": [], "bonding": "shortest distance across 2.63 Å (Si–Mg, the film's atom first); contacts within 1.17 times their covalent radii and 0.7 Å of both atoms' shortest: Si–Mg 11.1 per nm² at 2.63–2.94 Å, Co–Mg 6.7 per nm² at 2.69–3.02 Å, Si–Sb 4.5 per nm² at 2.71–2.90 Å, Co–Sb 0.7 per nm² at 2.81 Å", "structure": {"cell_A": [[-2.357, 12.246, 0.0], [-9.427, -8.164, 0.0], [0.0, 0.0, 48.0]], "symbols": "Mg Sb Sr Sb Mg Mg Sb Sr Sb Mg Mg Sb Sr Sb Mg Mg Sb Sr Sb Mg Mg Sb Sr Sb Mg Mg Sb Sr Sb Mg Mg Sb Sr Sb Mg Mg Sb Sr Sb Mg Mg Sb Sr Sb Mg Mg Sb Sr Sb Mg Mg Sb Sr Sb Mg Mg Sb Sr Sb Mg Mg Sb Sr Sb Mg Mg Sb Sr Sb Mg Mg Sb Sr Sb Mg Mg Sb Sr Sb Mg Mg Sb Sr Sb Mg Mg Sb Sr Sb Mg Mg Sb Sr Sb Mg Mg Sb Sr Sb Mg Mg Sb Sr Sb Mg Si Co Si Si Co Si Si Co Si Si Co Si Si Co Si Si Co Si Si Co Si Si Co Si Si Co Si Si Co Si Si Co Si Si Co Si Si Co Si Si Co Si Si Co Si Si Co Si Si Co Si Si Co Si Si Co Si Si Co Si Si Co Si Si Co Si Si Co Si Si Co Si Si Co Si Si Co Si Si Co Si Si Co Si Si Co Si Si Co Si Si Co Si Si Co Si Si Co Si Si Co Si Si Co Si Si Co Si Si Co Si Si Co Si Si Co Si Si Co Si Si Co Si Si Co Si Si Co Si Si Co Si Si Co Si Si Co Si Si Co Si Si Co Si", "substrate_atoms": 105, "positions_from_the_learned_potential_A": [[-4.72, -2.72, 6.89], [-7.07, -1.36, 7.44], [-7.07, -4.08, 9.55], [-4.71, -2.72, 11.54], [-7.07, -1.36, 12.44], [-4.71, -2.72, 14.44], [-7.07, -1.36, 15.34], [-7.07, -4.08, 17.35], [-4.71, -2.72, 19.37], [-7.07, -1.36, 20.26], [-4.71, -2.72, 22.27], [-7.07, -1.36, 23.16], [-7.1, -4.07, 25.15], [-4.87, -2.71, 27.19], [-7.33, -1.44, 28.33], [-7.07, 1.36, 6.89], [-9.43, 2.72, 7.44], [-9.42, 0.0, 9.55], [-7.07, 1.36, 11.54], [-9.43, 2.72, 12.44], [-7.07, 1.36, 14.44], [-9.43, 2.72, 15.34], [-9.43, -0.0, 17.35], [-7.07, 1.36, 19.37], [-9.43, 2.72, 20.26], [-7.07, 1.36, 22.27], [-9.43, 2.72, 23.16], [-9.4, -0.02, 25.2], [-6.97, 1.23, 27.08], [-8.9, 2.9, 28.05], [-2.36, 1.36, 6.89], [-4.72, 2.72, 7.44], [-4.71, 0.0, 9.55], [-2.36, 1.36, 11.54], [-4.71, 2.72, 12.44], [-2.36, 1.36, 14.44], [-4.71, 2.72, 15.34], [-4.71, -0.0, 17.35], [-2.36, 1.36, 19.37], [-4.71, 2.72, 20.26], [-2.36, 1.36, 22.27], [-4.71, 2.72, 23.16], [-4.67, -0.01, 25.15], [-2.17, 1.56, 27.18], [-4.71, 2.95, 28.16], [-4.72, 5.45, 6.89], [-7.07, 6.81, 7.44], [-7.07, 4.08, 9.55], [-4.71, 5.44, 11.54], [-7.07, 6.8, 12.44], [-4.71, 5.44, 14.44], [-7.07, 6.8, 15.34], [-7.07, 4.08, 17.35], [-4.71, 5.44, 19.37], [-7.07, 6.8, 20.26], [-4.71, 5.44, 22.27], [-7.07, 6.8, 23.16], [-7.08, 4.02, 25.04], [-4.81, 5.4, 26.74], [-7.03, 6.45, 28.15], [-9.43, 5.45, 6.89], [-9.43, -5.44, 7.44], [-9.42, -8.16, 9.55], [-9.43, 5.44, 11.54], [-9.43, -5.44, 12.44], [-9.43, 5.44, 14.44], [-9.43, -5.44, 15.34], [0.0, 0.0, 17.35], [-9.43, 5.44, 19.37], [-9.43, -5.44, 20.26], [-9.43, 5.44, 22.27], [-9.43, -5.44, 23.16], [-9.42, -8.14, 25.21], [-9.32, 5.42, 26.86], [-8.94, -5.43, 28.25], [-9.43, -2.72, 6.89], [-2.36, 6.81, 7.44], [-2.35, 4.08, 9.55], [-9.43, -2.72, 11.54], [-2.36, 6.8, 12.44], [-9.43, -2.72, 14.44], [-2.36, 6.8, 15.34], [-2.36, 4.08, 17.35], [-9.43, -2.72, 19.37], [-2.36, 6.8, 20.26], [-9.43, -2.72, 22.27], [-2.36, 6.8, 23.16], [-2.37, 4.08, 25.1], [-9.56, -2.77, 27.13], [-2.78, 6.47, 28.21], [-2.36, 9.53, 6.89], [-2.36, -1.36, 7.44], [-4.71, 8.17, 9.55], [-2.36, 9.52, 11.54], [-2.36, -1.36, 12.44], [-2.36, 9.52, 14.44], [-2.36, -1.36, 15.34], [-4.71, 8.16, 17.35], [-2.36, 9.52, 19.37], [-2.36, -1.36, 20.26], [-2.36, 9.52, 22.27], [-2.36, -1.36, 23.16], [-4.79, 8.21, 25.23], [-2.24, 9.62, 28.08], [-3.39, -0.61, 28.44], [-1.57, 6.0, 41.11], [-3.53, 6.67, 40.41], [-3.14, 4.63, 39.53], [-3.53, 6.68, 38.09], [-3.14, 4.63, 37.23], [-1.57, 5.99, 36.37], [-3.15, 4.59, 34.89], [-1.56, 5.92, 34.03], [-3.5, 6.66, 33.2], [-1.41, 5.83, 31.7], [-3.37, 6.64, 30.88], [-3.11, 4.5, 30.28], [-6.28, 1.91, 41.11], [-8.25, 2.59, 40.41], [-7.85, 0.55, 39.53], [-8.25, 2.59, 38.09], [-7.85, 0.55, 37.23], [-6.28, 1.91, 36.37], [-7.85, 0.57, 34.98], [-6.37, 1.96, 34.0], [-8.32, 2.69, 33.18], [-6.47, 1.87, 31.68], [-8.57, 2.72, 30.77], [-7.9, 0.81, 29.82], [-2.75, 2.59, 41.11], [-4.71, 3.27, 40.41], [-4.32, 1.23, 39.53], [-4.71, 3.27, 38.09], [-4.32, 1.23, 37.23], [-2.75, 2.59, 36.37], [-4.37, 1.25, 34.92], [-2.77, 2.51, 34.02], [-4.74, 3.26, 33.19], [-2.82, 2.39, 31.71], [-4.81, 3.17, 30.86], [-4.52, 1.06, 30.27], [-8.64, -4.89, 41.11], [-1.18, 3.95, 40.41], [-0.78, 1.91, 39.53], [-1.18, 3.95, 38.09], [-0.78, 1.91, 37.23], [-8.64, -4.89, 36.37], [-0.78, 1.91, 34.91], [-8.62, -4.84, 34.09], [-1.2, 3.85, 33.21], [-8.54, -4.61, 31.85], [-1.09, 3.63, 30.85], [-1.28, 1.61, 29.87], [-7.46, -1.49, 41.11], [-9.43, -0.81, 40.41], [-9.03, -2.85, 39.53], [-9.42, -0.81, 38.09], [-9.03, -2.85, 37.23], [-7.46, -1.49, 36.37], [-9.05, -2.86, 34.98], [-7.47, -1.49, 34.21], [-9.44, -0.88, 33.32], [-7.46, -1.51, 32.13], [-9.04, -0.97, 30.79], [-9.2, -3.01, 29.82], [-3.93, -0.81, 41.11], [-5.89, -0.13, 40.41], [-5.5, -2.17, 39.53], [-5.89, -0.13, 38.09], [-5.5, -2.17, 37.23], [-3.92, -0.81, 36.37], [-5.48, -2.19, 34.98], [-4.0, -0.81, 34.1], [-5.96, -0.08, 33.34], [-4.24, -0.86, 31.87], [-6.23, -0.36, 30.81], [-5.24, -2.29, 29.87], [-0.39, -0.13, 41.11], [-2.35, 0.55, 40.41], [-1.96, -1.49, 39.53], [-2.35, 0.55, 38.09], [-1.96, -1.49, 37.23], [-0.39, -0.13, 36.37], [-1.97, -1.48, 34.92], [-0.38, -0.14, 34.02], [-2.39, 0.44, 33.22], [-0.41, -0.12, 31.71], [-2.53, 0.11, 30.9], [-3.89, 10.57, 30.03], [-5.11, -4.21, 41.11], [-7.07, -3.53, 40.41], [-6.68, -5.57, 39.53], [-7.07, -3.53, 38.09], [-6.68, -5.57, 37.23], [-5.1, -4.21, 36.37], [-6.65, -5.54, 34.94], [-5.04, -4.18, 34.03], [-7.0, -3.51, 33.34], [-5.05, -4.04, 31.71], [-7.09, -3.13, 30.79], [-6.75, -5.32, 30.21], [-3.93, 8.72, 41.11], [-3.53, -2.85, 40.41], [-5.5, 7.36, 39.53], [-3.53, -2.85, 38.09], [-5.5, 7.36, 37.23], [-3.92, 8.72, 36.37], [-5.44, 7.37, 34.89], [-3.82, 8.75, 34.01], [-3.44, -2.83, 33.24], [-3.69, 8.73, 31.71], [-3.3, -2.63, 30.92], [-5.38, 7.44, 30.29], [-9.82, 1.23, 41.11], [-2.35, 10.08, 40.41], [-1.96, 8.04, 39.53], [-2.35, 10.08, 38.09], [-1.96, 8.04, 37.23], [-9.82, 1.23, 36.37], [-1.94, 8.0, 34.93], [-9.78, 1.19, 34.06], [-2.22, 10.11, 33.16], [-9.61, 1.03, 31.81], [-11.32, 1.96, 30.78], [-1.67, 7.92, 30.22], [-8.64, 4.64, 41.11], [-8.25, -6.93, 40.41], [-10.21, 3.27, 39.53], [-8.25, -6.93, 38.09], [-10.21, 3.27, 37.23], [-8.64, 4.63, 36.37], [-10.21, 3.27, 34.92], [-8.71, 4.71, 34.0], [-8.34, -6.84, 33.17], [-8.77, 4.83, 31.7], [-8.61, -6.53, 30.82], [-10.34, 3.83, 30.06], [-5.11, 5.32, 41.11], [-7.07, 5.99, 40.41], [-6.68, 3.95, 39.53], [-7.07, 6.0, 38.09], [-6.68, 3.95, 37.23], [-5.1, 5.31, 36.37], [-6.71, 4.0, 34.89], [-5.11, 5.32, 34.03], [-7.06, 6.03, 33.18], [-5.1, 5.32, 31.7], [-7.11, 6.14, 30.84], [-6.78, 4.01, 30.22]], "relaxed_positions_A": [[-4.72, -2.72, 6.89], [-7.07, -1.36, 7.44], [-7.07, -4.08, 9.55], [-4.71, -2.72, 11.54], [-7.07, -1.36, 12.44], [-4.71, -2.72, 14.44], [-7.07, -1.36, 15.34], [-7.07, -4.08, 17.35], [-4.71, -2.72, 19.37], [-7.07, -1.36, 20.26], [-4.71, -2.72, 22.27], [-7.07, -1.36, 23.16], [-7.1, -4.06, 25.12], [-4.86, -2.71, 27.2], [-7.32, -1.46, 28.37], [-7.07, 1.36, 6.89], [-9.43, 2.72, 7.44], [-9.42, 0.0, 9.55], [-7.07, 1.36, 11.54], [-9.43, 2.72, 12.44], [-7.07, 1.36, 14.44], [-9.43, 2.72, 15.34], [-9.43, 0.0, 17.35], [-7.07, 1.36, 19.37], [-9.43, 2.72, 20.26], [-7.07, 1.36, 22.27], [-9.43, 2.72, 23.16], [-9.38, -0.02, 25.19], [-6.99, 1.24, 27.12], [-8.94, 2.91, 28.07], [-2.36, 1.36, 6.89], [-4.72, 2.72, 7.44], [-4.71, 0.0, 9.55], [-2.36, 1.36, 11.54], [-4.71, 2.72, 12.44], [-2.36, 1.36, 14.44], [-4.71, 2.72, 15.34], [-4.71, 0.0, 17.35], [-2.36, 1.36, 19.37], [-4.71, 2.72, 20.26], [-2.36, 1.36, 22.27], [-4.71, 2.72, 23.16], [-4.68, -0.01, 25.14], [-2.2, 1.59, 27.22], [-4.72, 2.97, 28.19], [-4.72, 5.45, 6.89], [-7.07, 6.81, 7.44], [-7.07, 4.08, 9.55], [-4.71, 5.44, 11.54], [-7.07, 6.8, 12.44], [-4.71, 5.44, 14.44], [-7.07, 6.8, 15.34], [-7.07, 4.08, 17.35], [-4.71, 5.44, 19.37], [-7.07, 6.8, 20.26], [-4.71, 5.44, 22.27], [-7.07, 6.8, 23.16], [-7.07, 4.03, 25.05], [-4.81, 5.43, 26.79], [-7.03, 6.52, 28.17], [-9.43, 5.45, 6.89], [-9.43, -5.44, 7.44], [-9.42, -8.16, 9.55], [-9.43, 5.44, 11.54], [-9.43, -5.44, 12.44], [-9.43, 5.44, 14.44], [-9.43, -5.44, 15.34], [0.0, 0.0, 17.35], [-9.43, 5.44, 19.37], [-9.43, -5.44, 20.26], [-9.43, 5.44, 22.27], [-9.43, -5.44, 23.16], [-9.43, -8.11, 25.22], [-9.31, 5.44, 26.86], [-8.93, -5.42, 28.27], [-9.43, -2.72, 6.89], [-2.36, 6.81, 7.44], [-2.35, 4.08, 9.55], [-9.43, -2.72, 11.54], [-2.36, 6.8, 12.44], [-9.43, -2.72, 14.44], [-2.36, 6.8, 15.34], [-2.36, 4.08, 17.35], [-9.43, -2.72, 19.37], [-2.36, 6.8, 20.26], [-9.43, -2.72, 22.27], [-2.36, 6.8, 23.16], [-2.37, 4.1, 25.1], [-9.56, -2.76, 27.15], [-2.77, 6.49, 28.25], [-2.36, 9.53, 6.89], [-2.36, -1.36, 7.44], [-4.71, 8.17, 9.55], [-2.36, 9.52, 11.54], [-2.36, -1.36, 12.44], [-2.36, 9.52, 14.44], [-2.36, -1.36, 15.34], [-4.71, 8.16, 17.35], [-2.36, 9.52, 19.37], [-2.36, -1.36, 20.26], [-2.36, 9.52, 22.27], [-2.36, -1.36, 23.16], [-4.79, 8.19, 25.2], [-2.27, 9.63, 28.08], [-3.31, -0.67, 28.42], [-1.57, 5.99, 41.21], [-3.53, 6.67, 40.51], [-3.14, 4.63, 39.63], [-3.53, 6.67, 38.19], [-3.14, 4.63, 37.33], [-1.56, 5.99, 36.47], [-3.15, 4.58, 35.0], [-1.57, 5.92, 34.09], [-3.49, 6.64, 33.21], [-1.4, 5.83, 31.75], [-3.36, 6.62, 30.9], [-3.09, 4.49, 30.29], [-6.28, 1.91, 41.21], [-8.24, 2.58, 40.51], [-7.85, 0.54, 39.63], [-8.24, 2.59, 38.19], [-7.85, 0.55, 37.33], [-6.28, 1.91, 36.47], [-7.84, 0.57, 35.07], [-6.35, 1.96, 34.05], [-8.3, 2.68, 33.21], [-6.47, 1.86, 31.71], [-8.54, 2.7, 30.78], [-7.9, 0.78, 29.83], [-2.74, 2.59, 41.21], [-4.71, 3.27, 40.51], [-4.32, 1.23, 39.63], [-4.71, 3.27, 38.19], [-4.32, 1.23, 37.33], [-2.74, 2.59, 36.47], [-4.37, 1.24, 35.02], [-2.78, 2.51, 34.06], [-4.73, 3.25, 33.19], [-2.8, 2.38, 31.74], [-4.8, 3.16, 30.87], [-4.53, 1.04, 30.29], [-8.64, -4.9, 41.21], [-1.17, 3.95, 40.51], [-0.78, 1.91, 39.63], [-1.17, 3.95, 38.19], [-0.78, 1.91, 37.33], [-8.63, -4.9, 36.47], [-0.78, 1.9, 34.99], [-8.62, -4.86, 34.15], [-1.2, 3.85, 33.24], [-8.55, -4.63, 31.9], [-1.08, 3.64, 30.87], [-1.26, 1.6, 29.89], [-7.46, -1.5, 41.21], [-9.42, -0.82, 40.51], [-9.03, -2.86, 39.63], [-9.42, -0.82, 38.19], [-9.03, -2.86, 37.33], [-7.46, -1.5, 36.47], [-9.05, -2.86, 35.07], [-7.46, -1.5, 34.27], [-9.42, -0.89, 33.35], [-7.44, -1.51, 32.17], [-9.03, -1.0, 30.81], [-9.2, -3.01, 29.82], [-3.92, -0.81, 41.21], [-5.89, -0.14, 40.51], [-5.49, -2.18, 39.63], [-5.88, -0.13, 38.19], [-5.49, -2.18, 37.33], [-3.92, -0.82, 36.47], [-5.48, -2.2, 35.07], [-3.98, -0.83, 34.17], [-5.95, -0.09, 33.38], [-4.22, -0.88, 31.93], [-6.22, -0.36, 30.83], [-5.23, -2.29, 29.88], [-0.39, -0.13, 41.21], [-2.35, 0.54, 40.51], [-1.96, -1.5, 39.63], [-2.35, 0.55, 38.19], [-1.96, -1.5, 37.33], [-0.39, -0.14, 36.47], [-1.96, -1.5, 35.01], [-0.38, -0.15, 34.06], [-2.4, 0.44, 33.24], [-0.42, -0.13, 31.75], [-2.54, 0.11, 30.89], [-3.89, 10.55, 30.07], [-5.1, -4.22, 41.21], [-7.06, -3.54, 40.51], [-6.67, -5.58, 39.63], [-7.06, -3.54, 38.19], [-6.67, -5.58, 37.33], [-5.1, -4.22, 36.47], [-6.65, -5.55, 35.03], [-5.03, -4.21, 34.09], [-6.99, -3.52, 33.38], [-5.06, -4.05, 31.75], [-7.08, -3.15, 30.81], [-6.74, -5.31, 30.22], [-3.92, 8.71, 41.21], [-3.53, -2.86, 40.51], [-5.49, 7.35, 39.63], [-3.53, -2.86, 38.19], [-5.49, 7.35, 37.33], [-3.92, 8.71, 36.47], [-5.44, 7.36, 34.99], [-3.82, 8.72, 34.06], [-3.44, -2.85, 33.27], [-3.69, 8.72, 31.75], [-3.32, -2.65, 30.95], [-5.35, 7.45, 30.31], [-9.82, 1.23, 41.21], [-2.35, 10.07, 40.51], [-1.96, 8.03, 39.63], [-2.35, 10.07, 38.19], [-1.96, 8.03, 37.33], [-9.81, 1.23, 36.47], [-1.92, 8.0, 35.02], [-9.76, 1.2, 34.11], [-2.22, 10.09, 33.21], [-9.6, 1.02, 31.85], [-11.33, 1.94, 30.83], [-1.64, 7.92, 30.23], [-8.64, 4.63, 41.21], [-8.24, -6.94, 40.51], [-10.21, 3.27, 39.63], [-8.24, -6.94, 38.19], [-10.21, 3.27, 37.33], [-8.63, 4.63, 36.47], [-10.2, 3.27, 35.0], [-8.7, 4.7, 34.03], [-8.33, -6.84, 33.2], [-8.77, 4.82, 31.72], [-8.58, -6.54, 30.81], [-10.34, 3.79, 30.12], [-5.1, 5.31, 41.21], [-7.06, 5.99, 40.51], [-6.67, 3.95, 39.63], [-7.06, 5.99, 38.19], [-6.67, 3.95, 37.33], [-5.1, 5.31, 36.47], [-6.71, 3.99, 34.99], [-5.1, 5.31, 34.06], [-7.05, 6.02, 33.19], [-5.08, 5.31, 31.72], [-7.1, 6.13, 30.85], [-6.77, 4.01, 30.26]], "largest_force_eV_per_A": 0.027}, "notes_on_the_results": {"warnings": ["The joined cell has rearranged, moving an atom of Mg in SrMg₂Sb₂ by 1.2 Å, and another search could end elsewhere."]}, "run_times": ["structure search with the learned potential PET-MAD and D3 (249 atoms): 585 s on 16 vCPUs (AMD EPYC).", "r²SCAN+rVV10 potentials and edges of a bulk crystal in our DFT code (5 atoms): 6 s on 16 vCPUs (AMD EPYC).", "HSE06 band edges of a bulk crystal in our DFT code (5 atoms): 12 s on 16 vCPUs (AMD EPYC).", "r²SCAN+rVV10 relaxation of a slab in our DFT code, 3 runs (105 to 249 atoms): 138 to 1,139 s each on 16 vCPUs (Intel Xeon).", "r²SCAN+rVV10 single point of a slab in our DFT code (249 atoms): 956 s on 60 vCPUs (Intel Xeon).", "r²SCAN+rVV10 single point of a slab in our DFT code, 2 runs (105 to 144 atoms): 143 to 306 s each on 16 vCPUs (Intel Xeon)."]}